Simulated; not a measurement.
{"series": "Single impacts of an atom at 25 eV on bare Si(100), with buckled dimers (p(2×2)), after adding 10.2 Cl per nm², along the normal, aimed at point 1 of an evenly scattered sequence", "what_changes": "the projectile", "about": "These values are gathered from the members' own records, and the series may have further members that aren't given here. A pair of members is compared in the methods that have both. The methods disagree on it if two put it in opposite orders, each by more than any stated margin, and it's otherwise too close to tell if one is within that margin. Signs are counted likewise. A percentage is null where the mean size is within the margin. Agreement between methods doesn't show that they're right.", "quantities": [{"quantity": "the share of its energy that the projectile takes away, in %", "methods_and_checks": ["Each value is from one trajectory of a neutral atom into a slab at rest, by Born–Oppenheimer dynamics in VASP in the functional that is named. It hasn't been checked against measurements. The periodic cells are small, which can change what leaves and the damage. Such cells were tested against much larger ones with Ar, on a learned potential. Where either cell lost an atom off its top, both lost as many in about 70%. The counts of broken bonds differed by 28% of their mean. Bonds are judged by distance."], "members": [{"member": "H", "note": "In r²SCAN: The H goes right through the slab, and keeps 12.89 eV (51.5% of its energy). Nothing else leaves within 66 fs. The impact reaches the slab's back, so the slab wasn't relaxed. Its own record lists a doubt.", "PBEsol": 81.5, "RPBE": 82.9}, {"member": "Ar", "note": "In r²SCAN: The Ar is reflected, and keeps 2.09 eV (8.4% of its energy). Nothing else leaves within 506 fs. Once relaxed, atoms of the slab that have moved by over 1 Å: 3 Cl (the deepest began 3.0 Å beneath the host's top). The furthest move is 3.84 Å. Bonds between its remaining atoms that are broken: 1 Si–Cl. New ones: 2 Si–Cl (2.33 to 2.35 Å).", "r²SCAN": 8.4}, {"member": "Kr", "note": "In r²SCAN: The Kr is reflected, and keeps 2.03 eV (8.1% of its energy). Nothing else leaves within 589 fs. Once relaxed, atoms of the slab that have moved by over 1 Å: 1 Si and 6 Cl (the deepest began 3.0 Å beneath the host's top), of which 2 took a like atom's place (1 with no change of bonds, as when a group turns). The furthest move is 3.10 Å. Bonds between its remaining atoms that are broken: 3 Si–Cl and 2 Si–Si. New ones: 3 Si–Cl and 2 Si–Si (2.05 to 2.36 Å). Its own record lists a doubt.", "r²SCAN": 8.1}, {"member": "Xe", "note": "In r²SCAN: The Xe is reflected, and keeps 3.78 eV (15.1% of its energy). Nothing else leaves within 661 fs. Once relaxed, atoms of the slab that have moved by over 1 Å: 1 Si and 6 Cl (the deepest began 3.0 Å beneath the host's top), of which 2 took a like atom's place (1 with no change of bonds, as when a group turns). The furthest move is 3.09 Å. Bonds between its remaining atoms that are broken: 3 Si–Cl and 2 Si–Si. New ones: 3 Si–Cl and 2 Si–Si (2.06 to 2.36 Å). Its own record lists a doubt.", "r²SCAN": 15.1}]}, {"quantity": "the projectile's greatest depth beneath the host's highest atom, in Å", "methods_and_checks": ["Each value is from one trajectory of a neutral atom into a slab at rest, by Born–Oppenheimer dynamics in VASP in the functional that is named. It hasn't been checked against measurements."], "members": [{"member": "H", "note": "It goes right through the slab. Its own record lists a doubt.", "PBEsol": 6.04, "RPBE": 6.4}, {"member": "Ar", "r²SCAN": 4.12}, {"member": "Kr", "note": "Its own record lists a doubt.", "r²SCAN": 3.56}, {"member": "Xe", "note": "Its own record lists a doubt.", "r²SCAN": 3.34}]}, {"quantity": "the greatest kinetic energy of any of the slab's atoms, in eV", "methods_and_checks": ["Each value is from one trajectory of a neutral atom into a slab at rest, by Born–Oppenheimer dynamics in VASP in the functional that is named. It hasn't been checked against measurements."], "members": [{"member": "H", "note": "Its own record lists a doubt.", "r²SCAN": 3.48, "PBEsol": 1.93, "RPBE": 3.42}, {"member": "Ar", "r²SCAN": 5.42}, {"member": "Kr", "note": "Its own record lists a doubt.", "r²SCAN": 4.84}, {"member": "Xe", "note": "Its own record lists a doubt.", "r²SCAN": 4.5}]}, {"quantity": "the potential energy at the step with the greatest force on the projectile, in eV", "methods_and_checks": ["Single points in VASP on structures from one r²SCAN trajectory for each member, counted from the slab at rest and the projectile far away. All the methods share those structures, and what an impact leaves is partly chance, so their agreement doesn't make a jump between members a trend. No such energy has been checked against a measurement."], "members": [{"member": "H", "note": "Its own record lists a doubt.", "r²SCAN": 23.62, "r²SCAN+rVV10": 23.6, "PBEsol": 23.49, "RPBE": 23.86}, {"member": "Ar", "r²SCAN": 7.1, "r²SCAN+rVV10": 6.92, "PBEsol": 6.46, "RPBE": 7.57}, {"member": "Kr", "note": "Its own record lists a doubt.", "r²SCAN": 4.69, "r²SCAN+rVV10": 4.52, "PBEsol": 4.24, "RPBE": 5.06}, {"member": "Xe", "note": "Its own record lists a doubt.", "r²SCAN": 4.46, "r²SCAN+rVV10": 4.24, "PBEsol": 3.94, "RPBE": 4.86}], "agreement": {"margin": 0.2, "all methods": {"on_each_member's_sign": {"agree": 4, "disagree": 0}, "on_each_pair's_order": {"agree": 5, "disagree": 0, "too_close_to_tell": 1}}, "r²SCAN+rVV10 against r²SCAN": {"on_each_member's_sign": {"agree": 4, "disagree": 0}, "on_each_pair's_order": {"agree": 6, "disagree": 0}, "mean_difference": -0.147, "mean_absolute_difference_as_percent_of_the_mean_size": 1.5, "mean_absolute_difference_in_changes_between_members_as_percent_of_their_mean_size": 1.0}, "PBEsol against r²SCAN": {"on_each_member's_sign": {"agree": 4, "disagree": 0}, "on_each_pair's_order": {"agree": 6, "disagree": 0}, "mean_difference": -0.435, "mean_absolute_difference_as_percent_of_the_mean_size": 4.4, "mean_absolute_difference_in_changes_between_members_as_percent_of_their_mean_size": 2.7}, "RPBE against r²SCAN": {"on_each_member's_sign": {"agree": 4, "disagree": 0}, "on_each_pair's_order": {"agree": 5, "disagree": 0, "too_close_to_tell": 1}, "mean_difference": 0.37, "mean_absolute_difference_as_percent_of_the_mean_size": 3.7, "mean_absolute_difference_in_changes_between_members_as_percent_of_their_mean_size": 1.2}}}, {"quantity": "the lasting energy of the relaxed slab and of all that left it, in eV", "methods_and_checks": ["Single points in VASP on structures from one r²SCAN trajectory for each member, counted from the slab at rest and the projectile far away. All the methods share those structures, and what an impact leaves is partly chance, so their agreement doesn't make a jump between members a trend. No such energy has been checked against a measurement. The periodic cells are small, which can change what leaves and the damage. Such cells were tested against much larger ones with Ar, on a learned potential. Where either cell lost an atom off its top, both lost as many in about 70%. The counts of broken bonds differed by 28% of their mean. Bonds are judged by distance."], "members": [{"member": "H", "note": "The impact reaches the slab's back, so the slab wasn't relaxed. Its own record lists a doubt."}, {"member": "Ar", "note": "One k-point couples the damage to its periodic images, so each method's value includes +0.04 eV, by which a shifted 2×2 mesh changes r²SCAN's on the same structures.", "r²SCAN": 2.4, "r²SCAN+rVV10": 2.35, "PBEsol": 1.9, "RPBE": 2.35}, {"member": "Kr", "note": "One k-point couples the damage to its periodic images, so each method's value includes +0.12 eV, by which a shifted 2×2 mesh changes r²SCAN's on the same structures. Its own record lists a doubt.", "r²SCAN": 3.05, "r²SCAN+rVV10": 3.01, "PBEsol": 2.84, "RPBE": 3.17}, {"member": "Xe", "note": "One k-point couples the damage to its periodic images, so each method's value includes +0.12 eV, by which a shifted 2×2 mesh changes r²SCAN's on the same structures. Its own record lists a doubt.", "r²SCAN": 3.05, "r²SCAN+rVV10": 3.01, "PBEsol": 2.85, "RPBE": 3.16}], "agreement": {"margin": 0.3, "all methods": {"on_each_member's_sign": {"agree": 3, "disagree": 0}, "on_each_pair's_order": {"agree": 2, "disagree": 0, "too_close_to_tell": 1}}, "r²SCAN+rVV10 against r²SCAN": {"on_each_member's_sign": {"agree": 3, "disagree": 0}, "on_each_pair's_order": {"agree": 2, "disagree": 0, "too_close_to_tell": 1}, "mean_difference": -0.0433, "mean_absolute_difference_as_percent_of_the_mean_size": 1.5, "mean_absolute_difference_in_changes_between_members_as_percent_of_their_mean_size": 1.5}, "PBEsol against r²SCAN": {"on_each_member's_sign": {"agree": 3, "disagree": 0}, "on_each_pair's_order": {"agree": 2, "disagree": 0, "too_close_to_tell": 1}, "mean_difference": -0.303, "mean_absolute_difference_as_percent_of_the_mean_size": 10.7, "mean_absolute_difference_in_changes_between_members_as_percent_of_their_mean_size": 46.2}, "RPBE against r²SCAN": {"on_each_member's_sign": {"agree": 3, "disagree": 0}, "on_each_pair's_order": {"agree": 2, "disagree": 0, "too_close_to_tell": 1}, "mean_difference": 0.06, "mean_absolute_difference_as_percent_of_the_mean_size": 3.3, "mean_absolute_difference_in_changes_between_members_as_percent_of_their_mean_size": 26.2}}}]}